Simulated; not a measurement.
{"subject": "Diffusion of Sn in place of Si, with one Si vacancy, along the (112)[1-10] symmetric tilt boundary of MoSi2 (C11b)", "series": ["Vacancies, alone or with a guest, diffusing along the (112)[1-10] symmetric tilt boundary of MoSi2 (C11b), in which the moving element changes", "Diffusion of Sn in place of Si, with one Si vacancy, along grain boundaries of MoSi2 (C11b), in which the boundary changes"], "method": "Plane-wave PAW r²SCAN, at a cutoff of 450 eV, with no spin–orbit coupling, zero-point energy, tunnelling or entropy. The periodic cell has 168 sites and one defect, 9.1 Å from its images. Its size is fixed, as are the atoms at its second boundary, 14.1 Å away. The perfect crystal's cell has 81 sites, and meshes that are about as dense. A learned potential proposed the defect's forms and the hops between them, some of several atoms at once, within about 4.5 Å of the boundary. An optimiser of ours then relaxed on r²SCAN's forces the forms that might be lowest, and the forms and saddles of the lowest routes, aiming at 0.03 eV/Å, on 5 k-points and with a Gaussian smearing of 0.25 eV. Those runs had no spin. It passed by those of the host's hops that the potential, corrected by the case's DFT results, put about 0.3 eV or more under their route's top. Hops in which atoms pass from site to site in a ring round the cell, or that take an antisite about half its width from the rest of the defect, were left out. Each relaxed hop was traced from end to end, in steps that move no atom by more than about 1 Å, so a short one may have no points but its ends and its top. No frequencies were calculated. Each energy is a single point on 24 k-points, with a search for lower electronic states, extrapolated from a smearing of 0.15 eV. There the program solves a few k-points and interpolates to the rest, and the search's trials take a coarser mesh. The other methods are such single points on r²SCAN's deciding structures, on 24 k-points, scaled to their own volume of MoSi2: PBEsol (300 eV, lengths × 0.9978) and RPBE (300 eV, lengths × 1.0101). Lengths, charges and moments are r²SCAN's. A route is a chain of hops that carries Sn on without end, at least partly along the named direction, and its migration barrier is its highest point over that defect's lowest form. A guest and its vacancy or extra atom travel together, within about half the cell's width, so routes on which they part are left out. Of the host's atoms only Si was sent from site to site, so forms and routes with antisites weren't sought, though any that turned up count. They could raise or lower the barrier. Each migration barrier counts from the lowest state in its own cell, so where the boundary binds the mover it can have a higher one than the crystal and still carry more.", "known_errors": "In random cases without a gap, a second search, twice as hard and on another potential, changed the easiest direction's value by 0.03 eV on average (2% of the mean value), and by over 0.1 eV in 4 of 32, and the other direction's by 0.02 eV on average (1% of the mean value), and by over 0.1 eV in 3 of 32. In tests, mostly of metals' grain boundaries, a new search in a cell of about twice the area changed the easiest direction's value by 0.15 eV on average (8% of the mean value), and by over 0.1 eV in 7 of 12, and the other direction's by 0.13 eV on average (6% of the mean value), and by over 0.1 eV in 3 of 11. One ordered boundary or interface at 0 K isn't a real one, which is more disordered and has many routes. In MoSi2 and WSi2 a defect's energy can converge slowly with the cell's size. So a weak binding's sign may differ at a lower coverage. For Si sites at this twin the two cells' errors mostly cancel, so the perfect crystal's usual cell is kept. ", "lab_check": "Too few measurements could be compared to pass or fail our migration barriers in conducting compounds. The mean error of r²SCAN was 1.56 eV for 3 loosely measured activation energies of guests in films of TiN (205% of their size, with all of ours too high). Such measurements disagree widely, and a film may have open gaps between its grains.", "clean_boundary": {"method": "r²SCAN", "crystal": "C11b", "disorientation_deg": 60.05, "energy_J_m2": 1.623, "excess_volume_A": 0.39, "work_of_separation_J_m2": 3.45, "roomiest_hole_radius_A": 2.3, "roomiest_hole_radius_in_the_bulk_A": 1.73, "repeat_in_coincidence_cells": 1, "found_by": "A search of 1,605 trials on interatomic potentials, ranked by the learned PET-MAD, varied the grains' slide, the boundary's number of atoms and its repeat, at the crystal's composition. r²SCAN relaxed the lowest candidates, and this is the lowest of those that ended soundly, or the simplest that ties with it."}, "in_the_perfect_crystal": [{"defect": "Sn in place of Si, with one Si vacancy", "searched": {"PET-MAD": {"starts": 42, "forms": 11, "paths": 16}, "r²SCAN": {"forms": 3, "paths": 2}}, "forms": [{"form": "A", "Sn": {"neighbours_A": {"Mo": [2.63, 2.63, 2.75, 2.75, 2.9], "Si": [2.65, 2.65, 2.75, 2.81, 2.99, 2.99, 3.35, 3.35]}, "next_atom_beyond_those_A": 3.98, "Voronoi_volume_A3": 16.2, "from_the_nearest_Si_site_A": 0.27, "Bader_charge_e": 0.28}, "emptiest_Si_site_before_it_was_emptied": {"neighbours_A": {"Si": [2.58, 2.63, 2.63, 2.63, 2.63, 3.2, 3.2, 3.2, 3.2], "Mo": [2.6, 2.6, 2.6, 2.6, 2.62]}, "next_atom_beyond_those_A": 4.11, "Voronoi_volume_A3": 13.4}, "nearest_atom_to_that_site_now_A": 2.36, "Sn_to_that_A": 2.36, "over_the_lowest_form_eV": {"r²SCAN": 0.0}}, {"form": "B", "Sn": {"neighbours_A": {"Si": [2.66, 2.66, 2.67, 2.72, 2.72, 3.2, 3.2, 3.32], "Mo": [2.67, 2.68, 2.68, 2.73, 2.73]}, "next_atom_beyond_those_A": 4.02, "Voronoi_volume_A3": 14.7, "from_the_nearest_Si_site_A": 0.08, "Bader_charge_e": 0.17}, "emptiest_Si_site_before_it_was_emptied": {"neighbours_A": {"Si": [2.58, 2.63, 2.63, 2.63, 2.63, 3.2, 3.2, 3.2, 3.2], "Mo": [2.6, 2.6, 2.6, 2.6, 2.62]}, "next_atom_beyond_those_A": 4.11, "Voronoi_volume_A3": 13.4}, "nearest_atom_to_that_site_now_A": 2.47, "Sn_to_that_A": 3.14, "over_the_lowest_form_eV": {"r²SCAN": 0.52}}], "main_hops": [{"hop": 1, "between_forms": ["A", "A"], "atoms_that_move_A": [["Sn", 2.1]], "Sn_at_the_top": {"neighbours_A": {"Mo": [2.49, 2.49], "Si": [2.69, 2.69, 2.7, 2.7]}, "next_atom_beyond_those_A": 3.23, "Voronoi_volume_A3": 17.7, "Bader_charge_e": 0.3}, "top_over_its_two_ends_eV": {"r²SCAN": [0.55, 0.55]}, "top_over_the_lowest_form_eV": {"r²SCAN": 0.55}}, {"hop": 2, "between_forms": ["A", "B"], "atoms_that_move_A": [["Si", 2.44]], "Si_at_the_top": {"neighbours_A": {"Si": [2.37, 2.48], "Mo": [2.38, 2.46, 2.69], "Sn": [2.76]}, "next_atom_beyond_those_A": 2.99, "Voronoi_volume_A3": 16.4, "Bader_charge_e": -0.02}, "top_over_its_two_ends_eV": {"r²SCAN": [0.85, 0.33]}, "top_over_the_lowest_form_eV": {"r²SCAN": 0.85}}], "lowest_route_in_any_direction": {"hops_in_a_repeat": 10, "repeat_A": 4.53, "highest_hop": 2, "migration_barrier_eV": {"r²SCAN": 0.85, "PBEsol": 0.86, "RPBE": 0.8}}}], "at_the_boundary": [{"defect": "Sn in place of Si, with one Si vacancy", "searched": {"PET-MAD": {"starts": 96, "forms": 79, "paths": 223}, "r²SCAN": {"forms": 29, "paths": 22, "further_tops_looked_at": 23}}, "forms": [{"form": "A", "Sn": {"height_A": 0.0, "neighbours_A": {"Mo": [2.78, 2.78, 3.06, 3.06, 3.17, 3.17], "Si": [2.88, 2.88, 2.88, 2.88, 3.31, 3.31]}, "next_atom_beyond_those_A": 3.67, "Voronoi_volume_A3": 19.5, "from_the_nearest_Si_site_A": 1.13, "Bader_charge_e": 0.14}, "emptiest_Si_site_before_it_was_emptied": {"height_A": 1.13, "neighbours_A": {"Si": [2.26, 2.43, 2.61, 2.61, 2.98, 2.98], "Mo": [2.44, 2.56, 2.73, 2.73]}, "next_atom_beyond_those_A": 3.59, "Voronoi_volume_A3": 13.9}, "nearest_atom_to_that_site_now_A": 1.36, "Sn_to_that_A": 4.58, "host_atoms_well_off_their_sites": 2, "over_the_lowest_form_eV": {"r²SCAN": 0.0}}, {"form": "B", "Sn": {"height_A": 0.0, "neighbours_A": {"Mo": [2.75, 2.75, 3.09, 3.09, 3.19, 3.19], "Si": [2.86, 2.86, 2.86, 2.86, 3.37, 3.37]}, "next_atom_beyond_those_A": 3.67, "Voronoi_volume_A3": 19.6, "from_the_nearest_Si_site_A": 1.13, "Bader_charge_e": 0.15}, "emptiest_Si_site_before_it_was_emptied": {"height_A": 1.13, "neighbours_A": {"Si": [2.26, 2.43, 2.61, 2.61, 2.98, 2.98], "Mo": [2.44, 2.56, 2.73, 2.73]}, "next_atom_beyond_those_A": 3.59, "Voronoi_volume_A3": 13.9}, "nearest_atom_to_that_site_now_A": 1.13, "Sn_to_that_A": 1.13, "over_the_lowest_form_eV": {"r²SCAN": 0.07}}, {"form": "C", "Sn": {"height_A": 1.26, "neighbours_A": {"Si": [2.66, 2.71, 2.81, 3.13, 3.17, 3.19, 3.31, 3.34], "Mo": [2.71, 2.75, 2.75, 2.86, 2.86]}, "next_atom_beyond_those_A": 4.06, "Voronoi_volume_A3": 17.3, "from_the_nearest_Si_site_A": 0.22, "Bader_charge_e": 0.18}, "emptiest_Si_site_before_it_was_emptied": {"height_A": 1.13, "neighbours_A": {"Si": [2.26, 2.43, 2.61, 2.61, 2.98, 2.98], "Mo": [2.44, 2.56, 2.73, 2.73]}, "next_atom_beyond_those_A": 3.59, "Voronoi_volume_A3": 13.9}, "nearest_atom_to_that_site_now_A": 1.85, "Sn_to_that_A": 2.45, "host_atoms_well_off_their_sites": 2, "over_the_lowest_form_eV": {"r²SCAN": 1.58}}, {"form": "D", "Sn": {"height_A": 2.7, "neighbours_A": {"Mo": [2.68, 2.68, 2.69, 2.73, 2.8], "Si": [2.72, 2.72, 2.73, 2.76, 2.77, 2.97, 2.98, 3.24, 3.25]}, "next_atom_beyond_those_A": 4.04, "Voronoi_volume_A3": 14.8, "from_the_nearest_Si_site_A": 0.05, "Bader_charge_e": 0.23}, "emptiest_Si_site_before_it_was_emptied": {"height_A": 1.13, "neighbours_A": {"Si": [2.26, 2.43, 2.61, 2.61, 2.98, 2.98], "Mo": [2.44, 2.56, 2.73, 2.73]}, "next_atom_beyond_those_A": 3.59, "Voronoi_volume_A3": 13.9}, "nearest_atom_to_that_site_now_A": 1.73, "Sn_to_that_A": 4.44, "over_the_lowest_form_eV": {"r²SCAN": 2.02}}, {"form": "E", "Sn": {"height_A": 2.64, "neighbours_A": {"Mo": [2.66, 2.71, 2.72, 2.75, 2.76], "Si": [2.67, 2.73, 2.77, 2.78, 2.84, 2.98, 3.24, 3.32, 3.39]}, "next_atom_beyond_those_A": 4.07, "Voronoi_volume_A3": 15.2, "from_the_nearest_Si_site_A": 0.12, "Bader_charge_e": 0.2}, "emptiest_Si_site_before_it_was_emptied": {"height_A": 1.13, "neighbours_A": {"Si": [2.26, 2.43, 2.61, 2.61, 2.98, 2.98], "Mo": [2.44, 2.56, 2.73, 2.73]}, "next_atom_beyond_those_A": 3.59, "Voronoi_volume_A3": 13.9}, "nearest_atom_to_that_site_now_A": 1.62, "Sn_to_that_A": 2.87, "host_atoms_well_off_their_sites": 2, "over_the_lowest_form_eV": {"r²SCAN": 2.15}}, {"form": "F", "Sn": {"height_A": 1.07, "neighbours_A": {"Si": [2.38, 2.55, 2.75, 2.75, 3.03, 3.03], "Mo": [2.61, 2.63, 2.77, 2.77]}, "next_atom_beyond_those_A": 3.5, "Voronoi_volume_A3": 15.8, "from_the_nearest_Si_site_A": 0.11, "Bader_charge_e": 0.07}, "emptiest_Si_site_before_it_was_emptied": {"height_A": 1.13, "neighbours_A": {"Si": [2.26, 2.43, 2.61, 2.61, 2.98, 2.98], "Mo": [2.44, 2.56, 2.73, 2.73]}, "next_atom_beyond_those_A": 3.59, "Voronoi_volume_A3": 13.9}, "nearest_atom_to_that_site_now_A": 1.76, "Sn_to_that_A": 4.53, "over_the_lowest_form_eV": {"r²SCAN": 2.55}}, {"form": "G", "Sn": {"height_A": 1.38, "neighbours_A": {"Si": [2.66, 2.66, 2.74, 2.81], "Mo": [2.71, 2.75, 2.76, 2.8, 2.82]}, "next_atom_beyond_those_A": 3.25, "Voronoi_volume_A3": 17.4, "from_the_nearest_Si_site_A": 0.18, "Bader_charge_e": 0.14}, "emptiest_Si_site_before_it_was_emptied": {"height_A": 2.75, "neighbours_A": {"Si": [2.59, 2.65, 2.65, 2.67, 2.73, 2.98, 2.98, 3.23, 3.23], "Mo": [2.59, 2.59, 2.63, 2.63, 2.75]}, "next_atom_beyond_those_A": 4.11, "Voronoi_volume_A3": 13.7}, "nearest_atom_to_that_site_now_A": 2.48, "Sn_to_that_A": 2.56, "over_the_lowest_form_eV": {"r²SCAN": 2.64}}, {"form": "H", "Sn": {"height_A": 2.63, "neighbours_A": {"Mo": [2.69, 2.73, 2.73, 2.78, 2.87], "Si": [2.69, 2.69, 2.74, 2.84, 2.86, 2.86, 3.34, 3.34]}, "next_atom_beyond_those_A": 4.0, "Voronoi_volume_A3": 16.4, "from_the_nearest_Si_site_A": 0.19, "Bader_charge_e": 0.21}, "emptiest_Si_site_before_it_was_emptied": {"height_A": 1.34, "neighbours_A": {"Si": [2.59, 2.61, 2.61, 2.69, 2.73], "Mo": [2.59, 2.64, 2.64, 2.66, 2.75]}, "next_atom_beyond_those_A": 3.39, "Voronoi_volume_A3": 14.5}, "nearest_atom_to_that_site_now_A": 2.43, "Sn_to_that_A": 2.54, "over_the_lowest_form_eV": {"r²SCAN": 2.96}}], "main_hops": [{"hop": 1, "between_forms": ["C", "F"], "atoms_that_move_A": [["Si", 2.87], ["Sn", 2.42], ["Si", 1.06]], "Sn_at_the_top": {"height_A": 1.18, "neighbours_A": {"Si": [2.5, 2.56, 2.71, 2.9], "Mo": [2.52, 2.61, 2.88]}, "next_atom_beyond_those_A": 3.14, "Voronoi_volume_A3": 17.4, "Bader_charge_e": 0.16}, "top_over_its_two_ends_eV": {"r²SCAN": [1.29, 0.33]}, "top_over_the_lowest_form_eV": {"r²SCAN": 2.88}}, {"hop": 2, "between_forms": ["E", "one that isn't listed"], "atoms_that_move_A": [["Si", 3.23], ["Si", 2.2], ["Si", 1.4]], "Si_at_the_top": {"height_A": 0.08, "neighbours_A": {"Mo": [2.34, 2.39, 2.42], "Si": [2.38, 2.45, 2.47, 2.77]}, "next_atom_beyond_those_A": 3.27, "Voronoi_volume_A3": 14.7, "Bader_charge_e": 0.01}, "top": "A saddle that converged only to 0.20 eV/Å.", "top_over_the_lowest_form_eV": {"r²SCAN": 3.69}}, {"hop": 3, "between_forms": ["E", "D"], "atoms_that_move_A": [["Si", 1.67], ["Si", 1.62]], "Si_at_the_top": {"height_A": 1.14, "neighbours_A": {"Si": [2.17, 2.42, 2.51, 2.71], "Mo": [2.35, 2.47, 2.65]}, "next_atom_beyond_those_A": 3.02, "Voronoi_volume_A3": 13.9, "Bader_charge_e": 0.2}, "top_over_its_two_ends_eV": {"r²SCAN": [1.57, 1.7]}, "top_over_the_lowest_form_eV": {"r²SCAN": 3.72}}, {"hop": 4, "between_forms": ["G", "H"], "atoms_that_move_A": [["Sn", 2.37]], "Sn_at_the_top": {"height_A": 2.03, "neighbours_A": {"Mo": [2.55, 2.58], "Si": [2.65, 2.65, 2.76, 2.76]}, "next_atom_beyond_those_A": 3.24, "Voronoi_volume_A3": 18.5, "Bader_charge_e": 0.31}, "top_over_its_two_ends_eV": {"r²SCAN": [1.11, 0.8]}, "top_over_the_lowest_form_eV": {"r²SCAN": 3.75}}], "lowest_route_along_[1-10]": {"highest_hop": 1, "migration_barrier_eV": {"r²SCAN": 2.88, "PBEsol": 3.02, "RPBE": 2.77}}, "lowest_route_along_[11-1]": {"hops_in_a_repeat": 15, "repeat_A": {"[1-10]": 0.0, "[11-1]": 4.52}, "highest_hop": 4, "migration_barrier_eV": {"r²SCAN": 3.75, "PBEsol": 4.0, "RPBE": 3.62}}}], "result": {"in the perfect crystal": {"migration_barrier_eV": {"r²SCAN": 0.85, "PBEsol": 0.86, "RPBE": 0.8}}, "along [1-10]": {"migration_barrier_eV": {"r²SCAN": 2.88, "PBEsol": 3.02, "RPBE": 2.77}}, "along [11-1]": {"migration_barrier_eV": {"r²SCAN": 3.75, "PBEsol": 4.0, "RPBE": 3.62}}, "segregation_energy_eV_negative_if_bound": {"r²SCAN": -3.24, "PBEsol": -3.46, "RPBE": -3.15}, "easiest_top_over_the_lowest_state_in_the_perfect_crystal_eV": {"r²SCAN": -0.37, "PBEsol": -0.45, "RPBE": -0.38}, "easiest_direction_less_the_perfect_crystal_eV": {"r²SCAN": 2.02, "PBEsol": 2.15, "RPBE": 1.97}, "agreement": "The methods agree on the sign. In r²SCAN, PBEsol and RPBE the migration barrier is higher along the boundary. They span 0.18 eV, or 8% of the largest.", "with_the_segregation_energy_counted": {"about": "That difference plus the segregation energy is the change in the activation energy of the flux that this defect carries, while it's dilute and in equilibrium with the perfect crystal. A strongly bound one soon fills its sites, and then gains less. Another defect may carry more.", "easiest_direction_less_the_perfect_crystal_eV": {"r²SCAN": -1.22, "PBEsol": -1.31, "RPBE": -1.18}, "agreement": "The methods agree on the sign. In r²SCAN, PBEsol and RPBE that flux has a lower activation energy along the boundary. They span 0.13 eV, or 10% of the largest."}, "log10_rates": {"about": "The common logarithm of (kT/h) exp(−E/kT), per second, with that migration barrier as E. The prefactor is assumed, and entropies and correlation are left out, so it may be off by a few powers of ten. It's for a defect that is already there.", "at_100_C": {"easiest direction": {"r²SCAN": -26.0, "PBEsol": -27.9, "RPBE": -24.5, "spread": 3.4}, "perfect crystal": {"r²SCAN": 1.4, "PBEsol": 1.3, "RPBE": 2.1, "spread": 0.8}}, "at_400_C": {"easiest direction": {"r²SCAN": -8.4, "PBEsol": -9.5, "RPBE": -7.6, "spread": 1.9}, "perfect crystal": {"r²SCAN": 6.8, "PBEsol": 6.7, "RPBE": 7.2, "spread": 0.5}}}}, "structures": {"of": "Sn in place of Si, with one Si vacancy, at the boundary, relaxed in r²SCAN", "cell_A": [[9.056, 0.0, 0.0], [4.528, 9.0347, 0.0], [0.0, 0.0, 28.2001]], "boundary_at_z_A": 14.1, "symbols": "Mo Mo Mo Mo Si Si Si Si Si Si Si Si Si Si Si Si Si Si Si Si Mo Mo Mo Mo Mo Mo Mo Mo Mo Mo Mo Mo Mo Mo Mo Mo Mo Mo Mo Mo Mo Mo Mo Mo Mo Mo Mo Mo Mo Mo Mo Mo Mo Mo Mo Mo Mo Mo Mo Mo Mo Mo Mo Mo Mo Mo Mo Mo Mo Mo Mo Mo Si Si Si Si Si Si Si Si Si Si Si Si Si Si Si Si Si Si Si Si Si Si Si Si Si Si Si Si Si Si Si Si Si Si Si Si Si Si Si Si Si Si Si Si Si Si Si Si Si Si Si Si Si Si Si Si Si Si Si Si Si Si Si Si Si Si Si Si Si Si Si Si Si Si Si Si Si Si Si Si Si Si Si Si Si Si Si Si Si Si Si Si Si Si Sn", "lowest_form_A": [[1.13, 0.52, 0.0], [5.66, 0.52, 0.0], [5.66, 5.03, 0.0], [10.19, 5.03, 0.0], [3.4, 4.01, 1.13], [1.13, 2.73, 1.34], [1.13, 2.73, 26.86], [3.4, 4.01, 27.07], [7.92, 4.01, 1.13], [5.66, 2.73, 1.34], [5.66, 2.73, 26.86], [7.92, 4.01, 27.07], [7.92, 8.53, 1.13], [5.66, 7.25, 1.34], [5.66, 7.25, 26.86], [7.92, 8.53, 27.07], [12.45, 8.53, 1.13], [10.19, 7.25, 1.34], [10.19, 7.25, 26.86], [12.45, 8.53, 27.07], [3.4, 1.69, 2.21], [1.13, 2.82, 4.11], [3.4, 3.95, 6.11], [1.13, 0.56, 8.03], [3.4, 1.68, 10.04], [1.13, 2.79, 11.89], [3.25, 3.88, 14.1], [1.13, 2.79, 16.31], [3.4, 1.68, 18.16], [1.13, 0.56, 20.17], [3.4, 3.95, 22.09], [1.13, 2.82, 24.09], [3.4, 1.69, 25.99], [7.92, 1.69, 2.21], [5.66, 2.82, 4.11], [7.92, 3.95, 6.11], [5.66, 0.56, 8.07], [7.92, 1.68, 10.04], [5.66, 2.8, 12.0], [8.07, 3.88, 14.1], [5.66, 2.8, 16.2], [7.92, 1.68, 18.16], [5.66, 0.56, 20.13], [7.92, 3.95, 22.09], [5.66, 2.82, 24.09], [7.92, 1.69, 25.99], [7.92, 6.21, 2.21], [5.66, 7.34, 4.11], [7.92, 8.47, 6.11], [5.66, 5.07, 8.06], [7.92, 6.2, 10.04], [5.66, 7.37, 11.88], [7.69, 8.4, 14.1], [5.66, 7.37, 16.32], [7.92, 6.2, 18.16], [5.66, 5.07, 20.14], [7.92, 8.47, 22.09], [5.66, 7.34, 24.09], [7.92, 6.21, 25.99], [12.45, 6.21, 2.21], [10.19, 7.34, 4.11], [12.45, 8.47, 6.11], [10.19, 5.08, 8.04], [12.46, 6.2, 10.04], [10.19, 7.28, 11.95], [12.69, 8.4, 14.1], [10.19, 7.28, 16.25], [12.46, 6.2, 18.16], [10.19, 5.08, 20.16], [12.45, 8.47, 22.09], [10.19, 7.34, 24.09], [12.45, 6.21, 25.99], [1.13, 0.56, 2.76], [3.4, 3.95, 3.57], [3.4, 1.7, 4.77], [1.13, 0.55, 5.43], [1.13, 2.83, 6.73], [3.4, 1.68, 7.44], [3.4, 3.96, 8.74], [1.13, 2.81, 9.38], [1.13, 0.54, 10.55], [3.42, 3.94, 11.42], [1.13, 0.51, 12.96], [1.13, 0.51, 15.24], [3.37, 1.7, 15.45], [3.42, 3.94, 16.78], [1.13, 0.54, 17.65], [1.13, 2.81, 18.82], [3.4, 3.96, 19.46], [3.4, 1.68, 20.76], [1.13, 2.83, 21.47], [1.13, 0.55, 22.77], [3.4, 1.7, 23.43], [3.4, 3.95, 24.63], [1.13, 0.56, 25.44], [5.66, 0.56, 2.77], [7.92, 3.95, 3.57], [7.92, 1.7, 4.77], [5.66, 0.55, 5.46], [5.66, 2.82, 6.75], [7.92, 1.68, 7.44], [7.91, 3.96, 8.74], [5.66, 2.8, 9.44], [5.66, 0.58, 10.79], [7.9, 3.94, 11.42], [7.95, 1.7, 12.76], [3.37, 1.7, 12.76], [5.66, 4.26, 14.1], [7.95, 1.7, 15.45], [7.9, 3.94, 16.78], [5.66, 0.58, 17.41], [5.66, 2.8, 18.76], [7.91, 3.96, 19.46], [7.92, 1.68, 20.76], [5.66, 2.82, 21.45], [5.66, 0.55, 22.74], [7.92, 1.7, 23.43], [7.92, 3.95, 24.63], [5.66, 0.56, 25.43], [5.66, 5.08, 2.77], [7.92, 8.47, 3.57], [7.92, 6.22, 4.77], [5.66, 5.07, 5.45], [5.66, 7.34, 6.73], [7.92, 6.2, 7.43], [7.93, 8.48, 8.75], [5.66, 7.29, 9.34], [5.66, 5.06, 10.73], [7.95, 8.47, 11.43], [7.94, 6.2, 12.73], [5.66, 6.6, 14.1], [7.94, 6.2, 15.47], [7.95, 8.47, 16.77], [5.66, 5.06, 17.47], [5.66, 7.29, 18.86], [7.93, 8.48, 19.45], [7.92, 6.2, 20.77], [5.66, 7.34, 21.47], [5.66, 5.07, 22.75], [7.92, 6.22, 23.43], [7.92, 8.47, 24.63], [5.66, 5.08, 25.43], [10.19, 5.08, 2.76], [12.45, 8.47, 3.57], [12.45, 6.22, 4.77], [10.19, 5.07, 5.44], [10.19, 7.35, 6.74], [12.45, 6.2, 7.43], [12.44, 8.48, 8.75], [10.19, 7.35, 9.42], [10.19, 5.08, 10.58], [12.42, 8.47, 11.43], [12.43, 6.2, 12.73], [10.19, 4.97, 12.97], [10.19, 4.97, 15.23], [12.43, 6.2, 15.47], [12.42, 8.47, 16.77], [10.19, 5.08, 17.62], [10.19, 7.35, 18.78], [12.44, 8.48, 19.45], [12.45, 6.2, 20.77], [10.19, 7.35, 21.46], [10.19, 5.07, 22.76], [12.45, 6.22, 23.43], [12.45, 8.47, 24.63], [10.19, 5.08, 25.44], [5.66, 0.58, 14.1]], "top_of_the_easiest_route_A": [[1.13, 0.52, 0.0], [5.66, 0.52, 0.0], [5.66, 5.03, 0.0], [10.19, 5.03, 0.0], [3.4, 4.01, 1.13], [1.13, 2.73, 1.34], [1.13, 2.73, 26.86], [3.4, 4.01, 27.07], [7.92, 4.01, 1.13], [5.66, 2.73, 1.34], [5.66, 2.73, 26.86], [7.92, 4.01, 27.07], [7.92, 8.53, 1.13], [5.66, 7.25, 1.34], [5.66, 7.25, 26.86], [7.92, 8.53, 27.07], [12.45, 8.53, 1.13], [10.19, 7.25, 1.34], [10.19, 7.25, 26.86], [12.45, 8.53, 27.07], [3.39, 1.7, 2.2], [1.12, 2.84, 4.08], [3.38, 3.98, 6.08], [1.11, 0.59, 8.0], [3.36, 1.73, 9.96], [1.01, 2.98, 11.79], [3.43, 3.93, 14.14], [1.14, 2.74, 16.32], [3.42, 1.63, 18.21], [1.15, 0.51, 20.2], [3.41, 3.91, 22.12], [1.14, 2.8, 24.11], [3.4, 1.68, 26.0], [7.92, 1.7, 2.2], [5.65, 2.84, 4.09], [7.91, 3.98, 6.08], [5.65, 0.6, 8.03], [7.89, 1.73, 9.99], [5.68, 2.93, 11.88], [7.93, 3.95, 14.12], [5.68, 2.73, 16.23], [7.94, 1.63, 18.2], [5.68, 0.51, 20.18], [7.94, 3.91, 22.12], [5.67, 2.8, 24.11], [7.93, 1.68, 26.0], [7.92, 6.22, 2.19], [5.65, 7.36, 4.09], [7.91, 8.5, 6.08], [5.64, 5.12, 8.0], [7.9, 6.26, 9.99], [5.66, 7.34, 11.89], [8.01, 8.38, 14.27], [5.7, 7.23, 16.35], [7.95, 6.13, 18.22], [5.68, 5.02, 20.19], [7.94, 8.43, 22.12], [5.67, 7.31, 24.11], [7.93, 6.2, 26.0], [12.45, 6.22, 2.2], [10.18, 7.36, 4.09], [12.44, 8.5, 6.09], [10.17, 5.13, 7.99], [12.45, 6.25, 10.01], [10.2, 7.32, 11.93], [12.58, 8.4, 14.18], [10.22, 7.25, 16.32], [12.48, 6.14, 18.21], [10.21, 5.03, 20.2], [12.47, 8.43, 22.12], [10.2, 7.31, 24.11], [12.46, 6.2, 26.0], [1.13, 0.57, 2.75], [3.39, 3.97, 3.56], [3.38, 1.72, 4.75], [1.12, 0.58, 5.41], [1.12, 2.86, 6.7], [3.38, 1.73, 7.42], [3.38, 4.01, 8.71], [1.11, 2.87, 9.32], [1.04, 0.58, 10.51], [3.36, 3.92, 11.38], [4.56, 1.67, 13.62], [1.07, 0.33, 15.23], [3.3, 1.64, 15.64], [3.42, 3.9, 16.85], [1.15, 0.48, 17.66], [1.15, 2.75, 18.84], [3.42, 3.9, 19.51], [3.41, 1.63, 20.81], [1.14, 2.79, 21.5], [1.14, 0.52, 22.79], [3.41, 1.67, 23.46], [3.4, 3.94, 24.64], [1.14, 0.54, 25.46], [5.65, 0.57, 2.76], [7.91, 3.97, 3.56], [7.91, 1.72, 4.75], [5.65, 0.58, 5.44], [5.64, 2.86, 6.71], [7.9, 1.72, 7.4], [7.9, 4.0, 8.69], [5.62, 2.84, 9.36], [5.63, 0.64, 10.78], [7.88, 4.02, 11.33], [7.89, 1.75, 12.72], [3.49, -0.58, 11.35], [5.85, 0.2, 14.86], [7.95, 1.68, 15.36], [7.93, 3.87, 16.84], [5.69, 0.5, 17.52], [5.68, 2.73, 18.82], [7.94, 3.9, 19.5], [7.94, 1.64, 20.79], [5.68, 2.78, 21.49], [5.67, 0.52, 22.78], [7.93, 1.67, 23.45], [7.93, 3.93, 24.64], [5.67, 0.54, 25.45], [5.65, 5.09, 2.75], [7.92, 8.49, 3.56], [7.91, 6.24, 4.75], [5.65, 5.1, 5.42], [5.64, 7.38, 6.71], [7.91, 6.24, 7.4], [7.91, 8.52, 8.71], [5.64, 7.37, 9.36], [5.63, 5.13, 10.56], [7.94, 6.31, 12.78], [5.69, 5.08, 12.96], [5.69, 4.94, 15.22], [7.96, 6.19, 15.47], [7.96, 8.38, 16.87], [5.68, 4.99, 17.64], [5.68, 7.26, 18.86], [7.95, 8.42, 19.51], [7.94, 6.15, 20.81], [5.67, 7.3, 21.5], [5.67, 5.03, 22.79], [7.93, 6.19, 23.46], [7.93, 8.45, 24.64], [5.67, 5.06, 25.45], [10.18, 5.09, 2.75], [12.44, 8.49, 3.56], [12.44, 6.24, 4.75], [10.18, 5.1, 5.41], [10.17, 7.38, 6.72], [12.43, 6.24, 7.4], [12.42, 8.52, 8.74], [10.18, 7.4, 9.4], [10.17, 5.16, 10.55], [12.44, 8.54, 11.51], [12.48, 6.29, 12.75], [10.21, 5.05, 12.96], [10.21, 4.92, 15.22], [12.5, 6.21, 15.44], [12.48, 8.4, 16.84], [10.2, 5.01, 17.65], [10.21, 7.28, 18.84], [12.47, 8.42, 19.5], [12.47, 6.15, 20.8], [10.2, 7.31, 21.49], [10.2, 5.04, 22.79], [12.46, 6.19, 23.46], [12.46, 8.45, 24.64], [10.19, 5.06, 25.45], [1.85, 0.89, 12.92]]}, "run_times": ["search for forms and paths on the learned potential PET-MAD, 2 runs (167 atoms): 51 to 1,782 s each on 16 vCPUs (AMD EPYC, AMD EPYC 9755).", "r²SCAN relaxations of forms, paths and saddles in the DFT code, 19 runs (167 atoms): 10 to 169 s each on one H100.", "force constants on the learned potential PET-MAD, from which DFT's optimiser starts, 13 runs (167 atoms): 44 to 332 s each on 8 vCPUs (AMD EPYC, AMD EPYC 9755, Intel Xeon).", "search for forms and paths on the learned potential PET-MAD, 18 runs (80 to 167 atoms): 2 to 659 s each on 8 vCPUs (AMD EPYC, AMD EPYC 9755, Intel Xeon).", "r²SCAN single point, with a search for lower electronic states, in the DFT code, 12 runs (167 atoms): 40 to 58 s each on one H100.", "PBEsol stresses of the perfect crystal, for its lattice, in the DFT code (3 atoms): 20 s on 16 vCPUs (AMD EPYC).", "PBEsol single point, with a search for lower electronic states, in the DFT code, 4 runs (167 atoms): 21 to 25 s each on one H100.", "RPBE stresses of the perfect crystal, for its lattice, in the DFT code (3 atoms): 19 s on 16 vCPUs (AMD EPYC).", "RPBE single point, with a search for lower electronic states, in the DFT code, 4 runs (167 atoms): 22 to 30 s each on one H100.", "r²SCAN single point, with a search for lower electronic states, in the DFT code (168 atoms): 41 s on one H200.", "PBEsol single point, with a search for lower electronic states, in the DFT code (168 atoms): 19 s on one H200.", "RPBE single point, with a search for lower electronic states, in the DFT code (168 atoms): 21 s on one H200.", "r²SCAN relaxations of forms, paths and saddles in the DFT code, 4 runs (80 atoms): 154 to 326 s each on 8 vCPUs (AMD EPYC 9755).", "r²SCAN single point, with a search for lower electronic states, in the DFT code, 5 runs (80 to 81 atoms): 231 to 496 s each on 8 vCPUs (AMD EPYC, AMD EPYC 9755).", "PBEsol single point, with a search for lower electronic states, in the DFT code, 3 runs (80 to 81 atoms): 78 to 152 s each on 8 vCPUs (AMD EPYC, AMD EPYC 9755).", "RPBE single point, with a search for lower electronic states, in the DFT code, 3 runs (80 to 81 atoms): 99 to 140 s each on 8 vCPUs (AMD EPYC, AMD EPYC 9755)."]}